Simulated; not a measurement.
{"reaction": "MoO2I2 + SiH4 → MoH(O)(SiH3O)I2", "what": "Addition in the gas: the Si–H bond of SiH4 adds across Mo=O, with H going to Mo.", "about": "One reaction of two uncharged molecules in the gas. The first is a precursor for atomic layer or chemical vapour deposition, a fragment of one or the product of its earlier exchanges, and the other a co-reactant, etchant, by-product or radical that it may meet. Such reactions run where doses overlap, and are only analogues of those on a surface. The reaction was listed by rule, so the same pair may react faster in another way, and its molecules may never have been made. Each is taken as a monomer, though some, such as BH3 and many of Al's, dimerise. Formulas show which atoms are joined, and no multiple bonds.", "method": {"program": "PySCF 2.15.1, in Gaussian basis sets with density fitting. Elements beyond Kr have scalar-relativistic core potentials, and lighter ones no relativity.", "search": "The learned potential OrbMol-v2 searched each molecule's shapes, conformers and spins. It sought the path from random guesses with the bonds half made, and by drawing the free molecules together, and followed each saddle down on both sides. Isomers of one complex are taken to interconvert freely.", "structures": "The lowest few forms of each molecule and the lowest path's saddles were relaxed in ωB97X-D3(BJ), in def2-TZVP with def2-SVP on C and H. So were that path's intermediates, and the reactants' complex and the deepest one where the potential binds them by over 34 kJ/mol, in one whole spin. That functional also gave the harmonic vibrations (by finite differences), the dipoles, the Mayer bond orders and the Hirshfeld charges, whose free atoms are spherical, spin-restricted Hartree–Fock ones.", "energies": "Single points on those structures in def2-TZVPD, with no counterpoise correction. ωB97M-V is the main method, and each molecule has the spin that is lowest in it. Open shells are unrestricted, and so is a singlet saddle, pair's complex or molecule with a partly filled d shell, where ωB97X-D3(BJ) finds that lower. Those states were tested for stability only in that functional, from which the others start. The d⁰ molecules of Cr, Ru and Os were tested too, unless a doubt says otherwise, but are taken as open shells only where all four functionals prefer that by 8 kJ/mol or more, since exact exchange favours it. Other singlet molecules are restricted and untested. r²SCAN has no exact exchange, and usually puts barriers too low. Spin–orbit coupling is left out, but for the levels of free O, OH and halogen atoms, which are from separate first-order PBE0 runs in our DFT code.", "CCSD(T)": "On restricted Hartree–Fock orbitals with a frozen core, in def2-TZVPP, plus MP2's change on going to def2-QZVPP. It isn't extrapolated to a complete basis. Transition metals' outer s and p shells, and the d shells of Ga to Br and In to I, are correlated in these valence bases with no counterpoise correction, which overbinds their saddles and complexes (by up to 26 kJ/mol, or 39%, in a few tests in MP2).", "thermal_terms": "Ideal gases at 1 bar, of rigid rotors with unscaled harmonic vibrations, each in one conformer. The entropy of modes under about 100 cm⁻¹ is damped by Grimme's formula. All the methods share these terms.", "rates": "Transition-state theory from the free reactants over each saddle, with Eckart's tunnelling. That is in series with their meeting, as hard spheres 5 Å across, and with the products' parting, by detailed balance with such a meeting (or for a single product, with its falling apart at kT/h). They're forward rates, in the limit of high pressure, with any complex in a steady state. An error of 10 kJ/mol changes one eightfold at 300 °C. The shared entropies' error can be tenfold too, and isn't in the spread."}, "known_errors": ["Against measurements on small molecules, ωB97M-V missed three of our five marks. Its reaction enthalpies are off by 7 kJ/mol on average (8%) in 27 cases with no transition metal, which passed, and by 20 (24%) in 14 with one, which missed. Its 16 rates of abstraction are off threefold on average, which passed. Its 12 other rates are off twentyfold, and their changes between like cases by 106%, which missed. The worst are its only two of transition metals: Ti(NMe2)4 with NH3 is ten million times too slow, for no known reason, and Fe(CO)4 with H2, which changes spin, 20,000 times too fast. Its 20 activation energies are off by 7 kJ/mol (42%), which missed. In that order CCSD(T), which lacks that Ti case, is off by 6%, 16%, elevenfold, eightfold and 21%. Four more cases have no calculated rate. Nearly all the rates are of silanes and germanes, and none is of Mo, W, Ru, Rh or Ir, nor of an exchange between centres, a silylation, an addition to an oxo or a transfer of O.", "In 47 random cases with a rate, most of them small, a separate search from other random starts gave one over ten times higher in 1 (2%), by 300,000 times, and over ten times lower in 2.", "DFT refines only the potential's lowest saddle for a stage, unless that fails. "], "molecules": {"MoO2I2": {"spin": "singlet", "charges_e": ["Mo +0.75"], "dipole_D": 1.74, "symmetry_number": 2}, "SiH4": {"spin": "singlet", "reacting_bonds": ["Si–H 1.48 Å, order 0.96"], "charges_e": ["Si +0.29"], "dipole_D": 0.0, "symmetry_number": 12}, "MoH(O)(SiH3O)I2": {"spin": "singlet", "reacting_bonds": ["Mo–H 1.66 Å, order 0.88", "Si–O 1.67 Å, order 0.95"], "charges_e": ["Mo +0.71", "Si +0.38"], "dipole_D": 2.23, "symmetry_number": 1}}, "the_parted_bond_in_the_product": "Si–H 4.07 Å, order 0.00", "reaction_enthalpy_at_298_K_kJ_mol": {"ωB97M-V": -68.6, "PW6B95-D3(BJ)": -61.4, "PBE0-D3(BJ)": -62.7, "r²SCAN-D4": -48.5, "CCSD(T)": -52.4, "range": "20.1 kJ/mol, 34% of their mean size", "signs": "agree"}, "of_which_zero_point_kJ_mol": 9.0, "reaction_entropy_at_298_K_J_mol_K": -130.6, "ωB97M-V_reaction_free_energy_at_1_bar_kJ_mol": {"100 °C": -19.1, "200 °C": -5.1, "300 °C": 8.8, "400 °C": 22.6}, "paths": [{"whole_spin": "singlet", "tries": 192, "path": "The lowest found. A lower one may exist.", "stages": [{"saddle_between": "the reactants' complex and the product, by descents in DFT", "imaginary_mode_cm-1": "356i", "enthalpy_over_the_free_reactants_at_298_K_kJ_mol": {"ωB97M-V": 83.4, "PW6B95-D3(BJ)": 74.5, "PBE0-D3(BJ)": 71.5, "r²SCAN-D4": 78.9, "CCSD(T)": 86.6, "range": "15.1 kJ/mol, 19% of their mean size", "signs": "agree"}, "of_which_zero_point_kJ_mol": 7.0, "entropy_at_298_K_J_mol_K": -143.2, "parting": ["Si–H 1.69 Å, order 0.41"], "forming": ["Mo–H 1.78 Å, order 0.50", "Si–O 1.97 Å, order 0.54"], "other_bonds_between_the_two": ["Mo–Si 2.81 Å, order 0.27"], "charge_on_the_first_reactants_atoms_e": -0.07, "structure_Å": "Mo 0.00 0.00 0.00; I -1.11 1.95 -1.43; I -2.35 -0.55 0.95; O 0.45 -1.29 -0.93; O 1.09 0.18 1.36; Si 2.49 1.23 0.44; H 3.13 1.84 -0.77; H 2.22 2.37 1.34; H 3.44 0.17 0.83; H 1.26 1.04 -0.72"}]}], "rates": {"°C": [100, 200, 300, 400], "log10_rate_constant_cm3_per_molecule_and_s": {"ωB97M-V": [-25.6, -23.0, -21.3, -20.1], "PW6B95-D3(BJ)": [-24.3, -22.0, -20.5, -19.4], "PBE0-D3(BJ)": [-23.9, -21.7, -20.2, -19.2], "r²SCAN-D4": [-25.0, -22.5, -20.9, -19.7], "CCSD(T)": [-26.0, -23.4, -21.6, -20.3], "range": [2.1, 1.7, 1.4, 1.1]}, "ωB97M-V_log10_chance_per_collision": [-16.2, -13.7, -12.0, -10.8], "ωB97M-V_limited_at_300_°C_by": "a saddle", "ωB97M-V_tunnelling_factor_at_the_highest_saddle": [1.1, 1.1, 1.0, 1.0]}, "doubts": ["A single product has to lose its energy in collisions, so at a reactor's low pressure the rate can be far lower, or the product may fall apart in another way."], "run_times": ["search over shapes, conformers and spins, with the learned potential OrbMol-v2, 3 runs (5 to 10 atoms): 13 to 31 s each on 4 vCPUs (AMD EPYC, Intel Xeon).", "ωB97X-D3(BJ) relaxations and vibrations, and single points in four functionals, in PySCF, 2 runs (5 to 10 atoms): 438 to 1,705 s each on 8 vCPUs (AMD EPYC).", "ωB97X-D3(BJ) relaxations and vibrations, and single points in four functionals, in PySCF (5 atoms): 24 s on 4 vCPUs (AMD EPYC).", "search for a reaction's path, with the learned potential OrbMol-v2, 2 runs (10 atoms): 181 to 425 s each on 16 vCPUs (AMD EPYC).", "ωB97X-D3(BJ) saddle search and vibrations, and single points in four functionals, in PySCF (10 atoms): 1,883 s on 8 vCPUs (Intel Xeon).", "CCSD(T) in a triple-zeta basis, and MP2 in that and a quadruple-zeta one, in PySCF, 2 runs (10 atoms): 1,625 to 3,429 s each on 16 vCPUs (AMD EPYC).", "CCSD(T) in a triple-zeta basis, and MP2 in that and a quadruple-zeta one, in PySCF (5 atoms): 1,362 s on 8 vCPUs (AMD EPYC).", "CCSD(T) in a triple-zeta basis, and MP2 in that and a quadruple-zeta one, in PySCF (5 atoms): 38 s on 4 vCPUs (AMD EPYC)."]}